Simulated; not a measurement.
{"formula": "La2Sb5", "space_group": "P2_1/m", "property": "orbital make-up of the electronic states", "method": {"name": "r²SCAN+rVV10, with Löwdin's projections of the states", "program": "our DFT code", "known_error": "In our tests on 61 crystals, our DFT code and VASP agreed within 0.05 eV on a centre and 1 point on a share nine times in ten, but another choice of orbitals often changes a share by 10 to 60% of itself, and typically moves a centre by 0.1 eV, or by 0.3 for an early metal's d and 0.7 for a metal's p."}, "notes": ["Our DFT code projects the states on free atoms' orbitals, made orthogonal by Löwdin's method, and our own script averages over energy, so counts and shares are approximate.", "A shell's centre is the mean energy of the middle 80% of its filled states, over all its element's atoms, and its marks are the means around their 10% and 90% points. Its count includes its share of the bonds, so a formally empty shell has one too.", "Energies are from the Fermi level, and states are counted down to −12 eV, or −17 for La 5d, Sb 5s and Sb 5p. A shell may have gaps between its marks, so its centre is a mean and needn't be a level. Weight in a distant band can pull a mark far out, and the centre too.", "Densities of states are of both spins, and are converged to about 5%, except beside narrow peaks and in dips. Those at the Fermi level are averaged over about 0.1 eV, so beside a steep edge they take in its tail.", "The rest of the states lies in shells that aren't named, such as most elements' outer s, or in no orbital, as between the atoms. Most metals' empty p shells aren't projected on, so their neighbours' counts and shares take in part of that weight.", "The d shell of La is wide enough to take in part of the neighbours' states, so its weight in the filled states and at the Fermi level can be too high.", "The f shell of La is empty in the free atom, so its count is mixed in from other states, and its weight in the filled states and at the Fermi level depends much on the projection.", "These states are calculated without spin–orbit coupling, which would split Sb 5p."], "caution": "The crystal's structure or ground state is in some doubt; see the notes after the results.", "structure": {"cell": {"a": 13.726, "b": 4.296, "c": 15.624, "beta": 102.99}, "sites": [["La", "2e", 0.0509, 0.25, 0.3723], ["La", "2e", 0.3344, 0.25, 0.5804], ["La", "2e", 0.3358, 0.25, 0.8539], ["La", "2e", 0.6125, 0.25, 0.7733], ["Sb", "2e", 0.0321, 0.25, 0.1267], ["Sb", "2e", 0.1389, 0.25, 0.6739], ["Sb", "2e", 0.2842, 0.25, 0.0521], ["Sb", "2e", 0.2943, 0.25, 0.3582], ["Sb", "2e", 0.5718, 0.25, 0.2629], ["Sb", "2e", 0.5771, 0.25, 0.5548], ["Sb", "2e", 0.582, 0.25, 0.9746], ["Sb", "2e", 0.8537, 0.25, 0.4725], ["Sb", "2e", 0.8538, 0.25, 0.1886], ["Sb", "2e", 0.8603, 0.25, 0.7676]], "relaxed_in": "r²SCAN+rVV10", "starting_structure": "a guess, made by putting other elements into another crystal's structure, and relaxing or resizing it with learned potentials"}, "values": {"filled_shells": {"La 5d": {"electrons_per_atom": 2.1, "centre_eV": -2.51, "lower_mark_eV": null, "upper_mark_eV": -1.0}, "La 4f": {"electrons_per_atom": 0.2, "centre_eV": -1.52, "lower_mark_eV": -5.0, "upper_mark_eV": -0.6}, "Sb 5s": {"electrons_per_atom": 1.6, "centre_eV": -9.16, "lower_mark_eV": -11.3, "upper_mark_eV": -5.4}, "Sb 5p": {"electrons_per_atom": 3.3, "centre_eV": -2.55, "lower_mark_eV": -5.8, "upper_mark_eV": -1.0}}, "states_at_the_fermi_level_per_eV_per_atom": 0.03, "mean_states_per_eV_per_atom_in_ranges_from_the_fermi_level": {"−1.5 to 0 eV": 0.61, "−0.3 to 0 eV": 0.085, "0 to 0.3 eV": 0.2, "0 to 1.5 eV": 0.42}, "shares_at_the_fermi_level_percent": {"Sb 5p": 61, "La 5d": 19, "Sb 5s": 10, "La 4f": 5, "the rest": 4}, "states_at_the_fermi_level_per_eV_per_atom_of_its_element": {"La 5d": 0.021, "La 4f": 0.006, "Sb 5s": 0.004, "Sb 5p": 0.026}}, "ground_state": {"method": "r²SCAN+rVV10", "program": "our DFT code", "energy_above_hull_meV_per_atom": 0, "magnetic_order": "none"}, "notes_on_the_results": {"notes": ["Part of La 5d lies far down, among the s bands, which pull its lower mark down to −8.3 eV, so that isn't given as a value.", "Within 1.5 eV of the Fermi level the density of states, per eV and atom and averaged over about 0.1 eV, is highest (1.25) at −1.20 eV. It stays above half of that from −2.63 to −0.78 eV, which reaches beyond those 1.5 eV. Within 1.5 eV of the Fermi level it is lowest (0.022) at −0.05 eV.", "The remaining notes are on the crystal's structure and ground state.", "The ground state's bands, in r²SCAN+rVV10, touch or overlap only slightly, and that functional can close a real gap."]}, "run_times": {"this_property": ["Our DFT code, r²SCAN+rVV10 single point with density of states (28 atoms, 72 k-points, 375-point k-mesh for the density of states): 6.6 min on 16 vCPUs (Intel Xeon)."]}}